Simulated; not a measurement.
{"formula": "Bi3Mg2Sb3O14", "space_group": "R-3m", "property": "infrared spectrum", "method": {"name": "r²SCAN, from the harmonic vibrations at Γ and the Born charges", "program": "dft", "known_error": "In our tests of r²SCAN on 200 measured infrared and Raman lines of 41 crystals, half of the frequencies were within 1.6% and nine in ten within 7%, soft ones worst, but no intensity was compared with a measurement."}, "notes": ["By symmetry, the optical modes are 5A1g + 7Eg, seen in Raman spectra alone; 10A2u + 14Eu, seen in infrared spectra alone; and 4A1u + 2A2g, seen in neither.", "Only a few kinds of bond are examined in naming a mode's motion, so it may also stretch others.", "The lines are at their harmonic, transverse frequencies, and a negative one is imaginary. Stability away from Γ wasn't calculated. Intensities are areas, averaged over directions and for a mole of the formula as it's written. A relative one has the largest as 100, and is null where symmetry forbids the line. Brackets give the direction of the field that is absorbed. Only the main shares of the kinetic energy are given.", "The values leave out spin–orbit coupling.", "The remaining notes are on the crystal's structure and ground state.", "With spin–orbit coupling a gap in r²SCAN is usually too narrow, so it needn't be nearer the real one than the gap without."], "caution": "Some of these results are doubtful; see the notes after them.", "values": {"infrared_active_lines": 24, "strongest_line_cm-1": null, "as_calculated_for_the_unstable_structure": {"strongest_line_cm-1": 231, "its_intensity_km_per_mol": 3594, "total_intensity_km_per_mol": 19890, "highest_polar_longitudinal_frequency_cm-1": 748, "lines": [{"frequency_cm-1": -136, "symmetry": "Eu (⊥ c)", "relative_intensity": 17, "raman_active": false, "kinetic_energy": "Mg 81%"}, {"frequency_cm-1": -62, "symmetry": "A1u", "relative_intensity": null, "raman_active": false, "kinetic_energy": "Bi 94%"}, {"frequency_cm-1": -44, "symmetry": "Eu (⊥ c)", "relative_intensity": 0, "raman_active": false, "kinetic_energy": "Bi 73%, O 21%"}, {"frequency_cm-1": 56, "symmetry": "Eu (⊥ c)", "relative_intensity": 41, "raman_active": false, "kinetic_energy": "Bi 53%, Sb 28%, O 17%"}, {"frequency_cm-1": 77, "symmetry": "A2u (∥ c)", "relative_intensity": 27, "raman_active": false, "kinetic_energy": "Bi 42%, O 30%, Sb 22%"}, {"frequency_cm-1": 85, "symmetry": "Eu (⊥ c)", "relative_intensity": 1, "raman_active": false, "kinetic_energy": "Bi 87%"}, {"frequency_cm-1": 136, "symmetry": "A1u", "relative_intensity": null, "raman_active": false, "kinetic_energy": "Sb 69%, O 28%"}, {"frequency_cm-1": 140, "symmetry": "A2u (∥ c)", "relative_intensity": 3, "raman_active": false, "kinetic_energy": "Bi 82%"}, {"frequency_cm-1": 140, "symmetry": "Eu (⊥ c)", "relative_intensity": 38, "raman_active": false, "kinetic_energy": "O 69%, Bi 18%"}, {"frequency_cm-1": 177, "symmetry": "Eu (⊥ c)", "relative_intensity": 2, "raman_active": false, "kinetic_energy": "Sb 48%, O 42%"}, {"frequency_cm-1": 183, "symmetry": "Eg", "relative_intensity": null, "raman_active": true, "kinetic_energy": "O 100%"}, {"frequency_cm-1": 199, "symmetry": "Eu (⊥ c)", "relative_intensity": 8, "raman_active": false, "kinetic_energy": "Sb 58%, O 35%"}, {"frequency_cm-1": 231, "symmetry": "Eu (⊥ c)", "relative_intensity": 100, "raman_active": false, "kinetic_energy": "O 60%, Sb 26%"}, {"frequency_cm-1": 241, "symmetry": "A1g", "relative_intensity": null, "raman_active": true, "kinetic_energy": "O 100%"}, {"frequency_cm-1": 248, "symmetry": "A1u", "relative_intensity": null, "raman_active": false, "kinetic_energy": "O 71%, Sb 26%"}, {"frequency_cm-1": 249, "symmetry": "A2u (∥ c)", "relative_intensity": 25, "raman_active": false, "kinetic_energy": "Sb 50%, O 37%"}, {"frequency_cm-1": 272, "symmetry": "A2u (∥ c)", "relative_intensity": 4, "raman_active": false, "kinetic_energy": "O 69%, Mg 28%"}, {"frequency_cm-1": 279, "symmetry": "Eu (⊥ c)", "relative_intensity": 23, "raman_active": false, "kinetic_energy": "O 74%"}, {"frequency_cm-1": 293, "symmetry": "A2u (∥ c)", "relative_intensity": 8, "raman_active": false, "kinetic_energy": "O 47%, Mg 30%, Bi 18%"}, {"frequency_cm-1": 294, "symmetry": "Eg", "relative_intensity": null, "raman_active": true, "kinetic_energy": "O 100%"}, {"frequency_cm-1": 300, "symmetry": "A2g", "relative_intensity": null, "raman_active": false, "kinetic_energy": "O 100%"}, {"frequency_cm-1": 334, "symmetry": "Eg", "relative_intensity": null, "raman_active": true, "kinetic_energy": "O 100%"}, {"frequency_cm-1": 336, "symmetry": "A2u (∥ c)", "relative_intensity": 0, "raman_active": false, "kinetic_energy": "Mg 49%, O 26%, Sb 22%"}, {"frequency_cm-1": 355, "symmetry": "Eu (⊥ c)", "relative_intensity": 54, "raman_active": false, "kinetic_energy": "O 55%, Mg 38%", "motion": "stretches Mg–O"}, {"frequency_cm-1": 367, "symmetry": "Eu (⊥ c)", "relative_intensity": 10, "raman_active": false, "kinetic_energy": "O 60%, Mg 28%"}, {"frequency_cm-1": 374, "symmetry": "A2u (∥ c)", "relative_intensity": 38, "raman_active": false, "kinetic_energy": "Sb 50%, O 42%"}, {"frequency_cm-1": 391, "symmetry": "Eg", "relative_intensity": null, "raman_active": true, "kinetic_energy": "O 100%"}, {"frequency_cm-1": 395, "symmetry": "A1g", "relative_intensity": null, "raman_active": true, "kinetic_energy": "O 100%"}, {"frequency_cm-1": 433, "symmetry": "Eu (⊥ c)", "relative_intensity": 18, "raman_active": false, "kinetic_energy": "O 50%, Sb 43%"}, {"frequency_cm-1": 458, "symmetry": "A2u (∥ c)", "relative_intensity": 6, "raman_active": false, "kinetic_energy": "O 87%"}, {"frequency_cm-1": 478, "symmetry": "Eg", "relative_intensity": null, "raman_active": true, "kinetic_energy": "O 100%"}, {"frequency_cm-1": 481, "symmetry": "A1g", "relative_intensity": null, "raman_active": true, "kinetic_energy": "O 100%"}, {"frequency_cm-1": 503, "symmetry": "A1g", "relative_intensity": null, "raman_active": true, "kinetic_energy": "O 100%"}, {"frequency_cm-1": 531, "symmetry": "A2u (∥ c)", "relative_intensity": 16, "raman_active": false, "kinetic_energy": "Mg 55%, O 45%", "motion": "stretches Mg–O"}, {"frequency_cm-1": 584, "symmetry": "Eg", "relative_intensity": null, "raman_active": true, "kinetic_energy": "O 100%", "motion": "stretches Sb–O"}, {"frequency_cm-1": 614, "symmetry": "A2g", "relative_intensity": null, "raman_active": false, "kinetic_energy": "O 100%", "motion": "stretches Sb–O"}, {"frequency_cm-1": 636, "symmetry": "A2u (∥ c)", "relative_intensity": 48, "raman_active": false, "kinetic_energy": "O 89%", "motion": "stretches Sb–O"}, {"frequency_cm-1": 654, "symmetry": "Eu (⊥ c)", "relative_intensity": 29, "raman_active": false, "kinetic_energy": "O 91%", "motion": "stretches Sb–O"}, {"frequency_cm-1": 706, "symmetry": "Eu (⊥ c)", "relative_intensity": 38, "raman_active": false, "kinetic_energy": "O 94%", "motion": "stretches Sb–O"}, {"frequency_cm-1": 710, "symmetry": "A1g", "relative_intensity": null, "raman_active": true, "kinetic_energy": "O 100%", "motion": "stretches Sb–O"}, {"frequency_cm-1": 746, "symmetry": "A1u", "relative_intensity": null, "raman_active": false, "kinetic_energy": "O 96%", "motion": "stretches Sb–O"}, {"frequency_cm-1": 788, "symmetry": "Eg", "relative_intensity": null, "raman_active": true, "kinetic_energy": "O 100%", "motion": "stretches Sb–O"}]}}, "structure": {"cell": {"a": 7.404, "c": 17.713}, "sites": [["Bi", "9d", 0.5, 0, 0.5], ["Mg", "3a", 0, 0, 0], ["Mg", "3b", 0, 0, 0.5], ["Sb", "9e", 0.5, 0, 0], ["O", "6c", 0, 0, 0.1113], ["O", "18h", 0.1345, 0.8655, 0.6866], ["O", "18h", 0.1426, 0.8574, 0.4419]], "relaxed_in": "r²SCAN", "starting_structure": "a guess, made by putting other elements into another crystal's structure, and relaxing or resizing it with learned potentials"}, "ground_state": {"method": "r²SCAN", "program": "dft", "energy_above_hull_meV_per_atom": 7, "magnetic_order": "none"}, "notes_on_the_results": {"notes": ["No line or strength counts as a value, since the structure is unstable.", "The Born charges, as means over directions and each element's atoms, are 4.82 for Bi, 2.31 for Mg, 4.92 for Sb and −2.42 for O. A line's dipole needn't follow from the mean Born charges, since their principal values run from 3.91 to 6.03 for Sb and from −3.30 to −1.57 for O.", "An imaginary frequency means that in r²SCAN the crystal would distort along that vibration. Moving the atoms along the vibration at 136i cm⁻¹ would lower the space group to Cm or C2, or further, depending on how its components are combined.", "The remaining notes are on the crystal's structure and ground state.", "Without spin–orbit coupling, a wide gap in r²SCAN of an oxide of Bi is typically within about 10% of the measured edge of absorption."]}, "run_times": {"this_property": ["r²SCAN DFPT Γ-point phonons, permittivity and Born charges with their ground state (22 atoms, 50 k-points, further k-points of its own for the field's response): 61 s on 16 vCPUs (AMD EPYC)."]}}